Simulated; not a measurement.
{"series": "Paramagnetic pairs with an interstitial O in hexagonal La₂O₃, at the charge -1", "what_changes": "its partner (a small v is a vacancy)", "about": "These values are gathered from the members' own records, and the series may have further members that aren't given here. A pair of members is compared in the methods that have both. The methods disagree on it if two put it in opposite orders, each by more than any stated margin, and it's otherwise too close to tell if one is within that margin. Signs are counted likewise. A percentage is null where the mean size is within the margin. Agreement between methods doesn't show that they're right.", "quantities": [{"quantity": "the principal hyperfine coupling of ¹³⁹La, for the shell and along the axis where it's largest in HSE06, in MHz", "methods_and_checks": ["These are calculated by DFT in VASP, in HSE06, a dielectric-dependent PBE0, r²SCAN and PBEsol, all at HSE06's static structure, with no spin–orbit coupling. Even in the hybrids, a small isotropic part can be off by tens of per cent or more for that reason, as each record's tests on radicals show. Each cell has one k-point. For the same spin density a coupling goes as 1/S. Against measured couplings, HSE06's median error in size was 7% for nuclei other than transition-metal guests' own, which passed our check, and 39% for those, which missed it: d³ and d⁵ ions were too small, and the d⁷ and d⁸ ions of Co, Ni and Cu too large."], "members": [{"member": "O_i, S = 1/2", "note": "never the lowest charge", "HSE06": 58.3, "DD-PBE0": 60.0, "r²SCAN": 71.8, "PBEsol": 75.4}, {"member": "Y_La, S = 1/2", "note": "never the lowest charge", "HSE06": 44.1, "DD-PBE0": 44.6, "r²SCAN": 52.3, "PBEsol": 47.6}], "agreement": {"margin": 1.0, "all methods": {"on_each_member's_sign": {"agree": 2, "disagree": 0}, "on_each_pair's_order": {"agree": 1, "disagree": 0}}, "DD-PBE0 against HSE06": {"on_each_member's_sign": {"agree": 2, "disagree": 0}, "on_each_pair's_order": {"agree": 1, "disagree": 0}, "mean_difference": 1.1, "mean_absolute_difference_as_percent_of_the_mean_size": 2.1, "mean_absolute_difference_in_changes_between_members_as_percent_of_their_mean_size": 8.5}, "r²SCAN against HSE06": {"on_each_member's_sign": {"agree": 2, "disagree": 0}, "on_each_pair's_order": {"agree": 1, "disagree": 0}, "mean_difference": 10.8, "mean_absolute_difference_as_percent_of_the_mean_size": 21.2, "mean_absolute_difference_in_changes_between_members_as_percent_of_their_mean_size": 37.3}, "PBEsol against HSE06": {"on_each_member's_sign": {"agree": 2, "disagree": 0}, "on_each_pair's_order": {"agree": 1, "disagree": 0}, "mean_difference": 10.3, "mean_absolute_difference_as_percent_of_the_mean_size": 20.1, "mean_absolute_difference_in_changes_between_members_as_percent_of_their_mean_size": 95.8}}}, {"quantity": "the principal hyperfine coupling of ¹⁷O, for the shell and along the axis where it's largest in HSE06, in MHz", "methods_and_checks": ["These are calculated by DFT in VASP, in HSE06, a dielectric-dependent PBE0, r²SCAN and PBEsol, all at HSE06's static structure, with no spin–orbit coupling. Even in the hybrids, a small isotropic part can be off by tens of per cent or more for that reason, as each record's tests on radicals show. Each cell has one k-point. For the same spin density a coupling goes as 1/S. Against measured couplings, HSE06's median error in size was 7% for nuclei other than transition-metal guests' own, which passed our check, and 39% for those, which missed it: d³ and d⁵ ions were too small, and the d⁷ and d⁸ ions of Co, Ni and Cu too large."], "members": [{"member": "O_i, S = 1/2", "note": "never the lowest charge", "HSE06": -272.0, "DD-PBE0": -267.0, "r²SCAN": -299.0, "PBEsol": -203.0}, {"member": "Y_La, S = 1/2", "note": "never the lowest charge", "HSE06": -263.0, "DD-PBE0": -258.0, "r²SCAN": -281.0, "PBEsol": -216.0}], "agreement": {"margin": 1.0, "all methods": {"on_each_member's_sign": {"agree": 2, "disagree": 0}, "on_each_pair's_order": {"agree": 0, "disagree": 1}}, "DD-PBE0 against HSE06": {"on_each_member's_sign": {"agree": 2, "disagree": 0}, "on_each_pair's_order": {"agree": 1, "disagree": 0}, "mean_difference": 5.0, "mean_absolute_difference_as_percent_of_the_mean_size": 1.9, "mean_absolute_difference_in_changes_between_members_as_percent_of_their_mean_size": 0.0}, "r²SCAN against HSE06": {"on_each_member's_sign": {"agree": 2, "disagree": 0}, "on_each_pair's_order": {"agree": 1, "disagree": 0}, "mean_difference": -22.5, "mean_absolute_difference_as_percent_of_the_mean_size": 8.4, "mean_absolute_difference_in_changes_between_members_as_percent_of_their_mean_size": 100.0}, "PBEsol against HSE06": {"on_each_member's_sign": {"agree": 2, "disagree": 0}, "on_each_pair's_order": {"agree": 0, "disagree": 1}, "mean_difference": 58.0, "mean_absolute_difference_as_percent_of_the_mean_size": 21.7, "mean_absolute_difference_in_changes_between_members_as_percent_of_their_mean_size": 244.4}}}]}